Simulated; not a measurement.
{"series": "Adsorption of AlCl3 on the H-ended close-packed faces of group IV, beyond DFT", "what_changes": "the crystal", "about": "These values are gathered from the members' own records, and the series may have further members that aren't given here. A pair of members is compared in the methods that have both. The methods disagree on it if two put it in opposite orders, each by more than any stated margin, and it's otherwise too close to tell if one is within that margin. Signs are counted likewise. A percentage is null where the mean size is within the margin. Agreement between methods doesn't show that they're right.", "quantities": [{"quantity": "adsorption energy, in eV", "methods_and_checks": ["Plane-wave PAW DFT, with one adsorbate in a periodic slab's cell. A learned potential proposed the poses, r²SCAN+rVV10 relaxed the best, and the other functionals took its lowest structure, which they relaxed again on metals and left as it was elsewhere, so another form may be lower in them. Each value is for the lowest structure found in which the adsorbate stays whole, counted from the clean slab and the free adsorbate, and is negative for binding. A member that reacted in every start, or in effect in its lowest structure, is missing. Reactions weren't searched for and no barrier was calculated, so a member with no remark on a lower product may be only metastable too. Members can also differ in their cell, as each one's coverage shows, and unlike surfaces in their slab's thickness and in how fully they're ended. The methods beyond DFT are single points on r²SCAN+rVV10's structures. The RPA takes the whole slab and PBEsol's orbitals, and rSE adds renormalised single excitations. A CCSD(T)-corrected value is RPA+rSE's on the slab, or failing that r²SCAN+rVV10's, plus CCSD(T)'s difference from it on a capped cluster."], "members": [{"member": "diamond(111), with one H on each top C atom", "note": "1.1 per nm²; no bond to the surface; counted from the monomer, though its vapour can be largely dimers; in r²SCAN+rVV10 its class is unchecked against measurements; in CCSD(T) its class is unchecked against measurements", "CCSD(T)-corrected": -0.38, "RPA+rSE": -0.43, "RPA": -0.26, "r²SCAN+rVV10": -0.47, "rev-vdW-DF2": -0.41, "RPBE-D3": -0.45, "HSE06-D3": -0.55, "ωB97M-V": -0.53}, {"member": "4H-SiC(000-1), with one H on each top C atom", "note": "1.0 per nm²; Al partly bonded to the surface's H at 2.14 Å; counted from the monomer, though its vapour can be largely dimers; in r²SCAN+rVV10 its class is unchecked against measurements; in CCSD(T) its class is unchecked against measurements; a value beyond DFT has a doubt", "CCSD(T)-corrected": -0.39, "RPA+rSE": -0.45, "RPA": -0.3, "r²SCAN+rVV10": -0.47, "rev-vdW-DF2": -0.45, "RPBE-D3": -0.53, "HSE06-D3": -0.67, "ωB97M-V": -0.52}, {"member": "4H-SiC(0001), with one H on each top Si atom", "note": "1.0 per nm²; Al partly bonded to the surface's H at 2.05 Å; counted from the monomer, though its vapour can be largely dimers; in r²SCAN+rVV10 its class is unchecked against measurements; in CCSD(T) its class is unchecked against measurements", "CCSD(T)-corrected": -0.39, "RPA+rSE": -0.42, "RPA": -0.29, "r²SCAN+rVV10": -0.45, "rev-vdW-DF2": -0.43, "RPBE-D3": -0.49, "HSE06-D3": -0.68, "ωB97M-V": -0.5}, {"member": "Si(111), with one H on each top Si atom", "note": "0.9 per nm²; Al partly bonded to the surface's H at 1.83 Å; counted from the monomer, though its vapour can be largely dimers; in r²SCAN+rVV10 its class is unchecked against measurements; in CCSD(T) its class is unchecked against measurements", "CCSD(T)-corrected": -0.6, "RPA+rSE": -0.62, "RPA": -0.5, "r²SCAN+rVV10": -0.62, "rev-vdW-DF2": -0.62, "RPBE-D3": -0.61, "HSE06-D3": -0.82, "ωB97M-V": -0.64}], "agreement": {"margin": 0.05, "all methods": {"on_each_member's_sign": {"agree": 4, "disagree": 0}, "on_each_pair's_order": {"agree": 3, "disagree": 0, "too_close_to_tell": 3}}, "RPA+rSE against CCSD(T)-corrected": {"on_each_member's_sign": {"agree": 4, "disagree": 0}, "on_each_pair's_order": {"agree": 3, "disagree": 0, "too_close_to_tell": 3}, "mean_difference": -0.04, "mean_absolute_difference_as_percent_of_the_mean_size": 9.1, "mean_absolute_difference_in_changes_between_members_as_percent_of_their_mean_size": 21.2}, "RPA against CCSD(T)-corrected": {"on_each_member's_sign": {"agree": 4, "disagree": 0}, "on_each_pair's_order": {"agree": 3, "disagree": 0, "too_close_to_tell": 3}, "mean_difference": 0.103, "mean_absolute_difference_as_percent_of_the_mean_size": 23.3, "mean_absolute_difference_in_changes_between_members_as_percent_of_their_mean_size": 13.6}, "r²SCAN+rVV10 against CCSD(T)-corrected": {"on_each_member's_sign": {"agree": 4, "disagree": 0}, "on_each_pair's_order": {"agree": 3, "disagree": 0, "too_close_to_tell": 3}, "mean_difference": -0.0625, "mean_absolute_difference_as_percent_of_the_mean_size": 14.2, "mean_absolute_difference_in_changes_between_members_as_percent_of_their_mean_size": 34.8}, "rev-vdW-DF2 against CCSD(T)-corrected": {"on_each_member's_sign": {"agree": 4, "disagree": 0}, "on_each_pair's_order": {"agree": 3, "disagree": 0, "too_close_to_tell": 3}, "mean_difference": -0.0375, "mean_absolute_difference_as_percent_of_the_mean_size": 8.5, "mean_absolute_difference_in_changes_between_members_as_percent_of_their_mean_size": 19.7}, "RPBE-D3 against CCSD(T)-corrected": {"on_each_member's_sign": {"agree": 4, "disagree": 0}, "on_each_pair's_order": {"agree": 3, "disagree": 0, "too_close_to_tell": 3}, "mean_difference": -0.08, "mean_absolute_difference_as_percent_of_the_mean_size": 18.2, "mean_absolute_difference_in_changes_between_members_as_percent_of_their_mean_size": 63.6}, "HSE06-D3 against CCSD(T)-corrected": {"on_each_member's_sign": {"agree": 4, "disagree": 0}, "on_each_pair's_order": {"agree": 3, "disagree": 0, "too_close_to_tell": 3}, "mean_difference": -0.24, "mean_absolute_difference_as_percent_of_the_mean_size": 54.5, "mean_absolute_difference_in_changes_between_members_as_percent_of_their_mean_size": 63.6}, "ωB97M-V against CCSD(T)-corrected": {"on_each_member's_sign": {"agree": 4, "disagree": 0}, "on_each_pair's_order": {"agree": 3, "disagree": 0, "too_close_to_tell": 3}, "mean_difference": -0.108, "mean_absolute_difference_as_percent_of_the_mean_size": 24.4, "mean_absolute_difference_in_changes_between_members_as_percent_of_their_mean_size": 53.0}}}]}